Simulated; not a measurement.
{"formula": "RaAl2Br8", "space_group": "P2/c", "property": "orbital make-up of the electronic states", "method": {"name": "r²SCAN+rVV10, with Löwdin's projections of the states", "program": "our DFT code", "known_error": "In our tests on 61 crystals, our DFT code and VASP agreed within 0.05 eV on a centre and 1 point on a share nine times in ten, but another choice of orbitals often changes a share by 10 to 60% of itself, and typically moves a centre by 0.1 eV, or by 0.3 for an early metal's d and 0.7 for a metal's p."}, "notes": ["Our DFT code projects the states on free atoms' orbitals, made orthogonal by Löwdin's method, and our own script averages over energy, so counts and shares are approximate.", "A shell's centre is the mean energy of the middle 80% of its filled states, over all its element's atoms, and its marks are the means around their 10% and 90% points. Its count includes its share of the bonds, so a formally empty shell has one too.", "Energies are from the valence-band top, and states are counted down to −17 eV. A shell may have gaps between its marks, so its centre is a mean and needn't be a level. Weight in a distant band can pull a mark far out, and the centre too.", "The shares of the highest filled and the lowest empty state are means over any states that are degenerate with them. Those within 0.3 eV can differ, since a flatter band nearby can outweigh that state.", "The empty d shell of Ra is projected on for the shares, and not for the counts.", "The d shell of Ra is wide enough to take in part of the neighbours' states, so its weight in the filled states can be too high.", "These states are calculated without spin–orbit coupling, which would split Br 4p.", "The remaining notes are on the crystal's structure and ground state.", "Nearly all the compounds of Ra from which the hull is built are copies of like elements' compounds, so a missing competing phase is likelier than usual.", "The gap of a halide in r²SCAN+rVV10 is typically 25 to 35% too narrow, by our tests."], "caution": "Some of these results are doubtful; see the notes after them.", "structure": {"cell": {"a": 8.391, "b": 7.396, "c": 13.069, "beta": 103.9}, "sites": [["Ra", "2e", 0, 0.1422, 0.25], ["Al", "4g", 0.2184, 0.2851, 0.9504], ["Br", "4g", 0.0609, 0.2251, 0.6021], ["Br", "4g", 0.2783, 0.428, 0.4014], ["Br", "4g", 0.3015, 0.2677, 0.1319], ["Br", "4g", 0.3544, 0.0772, 0.8708]], "relaxed_in": "r²SCAN+rVV10", "starting_structure": "a guess, made by putting other elements into another crystal's structure, with its cell estimated from like compounds, by learned potentials and a fit to DFT's volumes"}, "values": {"filled_shells": {"Al 3p": {"electrons_per_atom": 1.6, "centre_eV": null, "lower_mark_eV": null, "upper_mark_eV": -1.9}, "Br 4p": {"electrons_per_atom": 5.5, "centre_eV": -1.35, "lower_mark_eV": -3.2, "upper_mark_eV": -0.3}}, "shares_within_0.3_eV_of_the_valence_band_top_percent": {"Br 4p": 98, "Ra 6d": 1, "the rest": 1}, "shares_within_0.3_eV_of_the_conduction_band_bottom_percent": {"Br 4p": 15, "Ra 6d": 8, "Al 3p": 2, "the rest": 75}, "shares_of_the_highest_filled_state_percent": {"Br 4p": 99, "the rest": 1}, "shares_of_the_lowest_empty_state_percent": {"Br 4p": 13, "Ra 6d": 4, "Al 3p": 1, "the rest": 82}}, "ground_state": {"method": "r²SCAN+rVV10", "program": "our DFT code", "energy_above_hull_meV_per_atom": 0, "magnetic_order": "none"}, "notes_on_the_results": {"notes": ["Part of Al 3p lies far down, among the s bands, which pull its lower mark down to −13.7 eV, and can pull its centre too, which comes out at −6.38 eV, so neither is given as a value.", "The rest of the states lies in shells that aren't named, such as most elements' outer s, or in no orbital, as between the atoms. At the conduction-band bottom it is so large that the named shells are a poor description. Most metals' empty p shells aren't projected on, so their neighbours' counts and shares take in part of that weight.", "The remaining notes are on the crystal's structure and ground state.", "The crystal's relaxation moved far from the starting structure."]}, "run_times": {"this_property": ["Our DFT code, r²SCAN+rVV10 single point with density of states, 2 runs (22 atoms, 36 k-points, 280-point k-mesh for the density of states): 88 s to 1.9 min each on 16 vCPUs (Intel Xeon).", "Of these, the runs added for the analysis of the shells (methods run: r²SCAN+rVV10) used 30 vCPU-minutes.", "Of these, the runs added for the analysis of the band edges (methods run: r²SCAN+rVV10) used 23 vCPU-minutes.", "A calculation may also rest on runs that weren't added for it."]}}